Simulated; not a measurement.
{"property": "ideal tensile strength", "host": "SnS2", "host_structure": "1T", "load": "tension along [2 -1 -1 0]", "series": ["Ideal strengths of 1T-SnS2", "The ideal strength of 1T crystals in tension along [2 -1 -1 0]"], "definition": "The crystal is stretched along [2 -1 -1 0], which is z, with its atoms and the other five stresses relaxed. The x axis is along [0 1 -1 0]. The ideal strength is the first peak of the true stress against the engineering strain, along a path that keeps the cell's periodicity and the symmetry that the load leaves. It is an upper bound for a crystal with no defects, and real ones usually fail far below it.", "method": "r²SCAN+rVV10, rev-vdW-DF2 and optB88-vdW each relaxed the crystal and followed its own path, in VASP 6.6.1 (a patched build), in a cell of 3 atoms with 1,944 k-points and Gaussian smearing of 0.1 eV. All values are from plane waves to 600 eV and the PAW datasets Sn_d_GW and S_h. Stresses were corrected for the basis's Pulay stress. An optimiser of ours relaxed whatever the load's symmetry leaves free, until what was left should change the stress by about 1% or 0.02 GPa, though a point, even the peak, can be some 6% high where the crystal is about to give way. The highest point was then nudged, within that symmetry, and relaxed again more tightly. A fall of under 2% or 0.03 GPa isn't counted as a peak. The peak is the highest calculated point, so its strain can be off by half a step, and its stress can be about 2% low. HSE06 is a single point at r²SCAN+rVV10's peak, on 144 k-points. Its stress is the slope of its energy along that path, with r²SCAN+rVV10's change to the finer mesh added, so it only estimates its own peak. It has no dispersion. The runs had no spin, and at the highest stress a start from parallel moments found no lower state. r²SCAN+rVV10's path was tested near its highest stress, and further back if it was unstable there. The test took the phonons by finite displacements (Phonopy), at the 12 wavevectors of a supercell of 36 atoms with 24 k-points, and long waves in every direction from the elastic constants under that stress. It misses instabilities at other wavevectors, and any that has healed by that strain. Wavevectors are in the conventional cell's reciprocal vectors. A long wave's stiffness isn't given where a phonon at Γ is imaginary. Gaps are those on the k-mesh. There is no spin–orbit coupling, zero-point motion or temperature.", "known_errors": "On the cases calculated so far, the main method missed its check against published measurements, most of them taken from abstracts or at second hand: the limit in tension should be at least the strength of the best whiskers, nanowires and sheets, and was 2.4 times that at the median of 31 axes. But it was over 10% below in 5, mostly fcc metals along [1 1 0], whose measurements are themselves doubtful. Over all, the order was right in 84% of the pairs whose measurements differ by over 30%. In a sample of cases, a finer k-mesh with less smearing moved most peaks by under 1%, but several metals' by up to 7%. Where a curve pauses, the mesh can also decide whether that pause counts as the first peak, and so change the value severalfold. Single points in a second code, our DFT code, on the same structures gave most peak stresses within 2%, and all over 1 GPa within 6%. Where PBEsol's peak was estimated in the same way as HSE06's, as a test, it missed that functional's own by 1% at the median, but by over 10% in a few cases. ", "peak_stress_GPa": {"r2SCAN+rVV10": 12.2, "rev-vdW-DF2": 10.7, "optB88-vdW": 10.3, "HSE06": 12.1}, "agreement": "The methods span 1.9 GPa, or 17% of their mean size.", "strain_at_the_peak_percent": {"r2SCAN+rVV10": 30.0, "rev-vdW-DF2": 27.5, "optB88-vdW": 27.5}, "how_the_path_ends": {"r2SCAN+rVV10, rev-vdW-DF2 and optB88-vdW": "The stress passes through a smooth peak."}, "earlier_instability": "In r²SCAN+rVV10 the path becomes unstable at about 17.1% strain and 10.8 GPa, which is 88% of its highest stress, by a soft phonon at q = (0.5, 0, 0.5). Beyond that the crystal would leave this path. It may fail there, or turn into a less symmetric form that carries more, which wasn't followed.", "peak_stress_over_modulus_under_this_load_r2SCAN+rVV10": 0.1, "unstrained_crystal": {"space_group": "P-3m1 (164)", "conventional_cell_to_which_the_indices_refer": {"r2SCAN+rVV10": {"a_ang": 3.663, "c_ang": 5.958, "gamma": 120.0}, "rev-vdW-DF2": {"a_ang": 3.687, "c_ang": 5.882, "gamma": 120.0}, "optB88-vdW": {"a_ang": 3.71, "c_ang": 5.908, "gamma": 120.0}}, "modulus_under_this_load_from_the_elastic_constants_r2SCAN+rVV10_GPa": 123, "the_same_from_a_parabola_through_the_path's_first_three_points_r2SCAN+rVV10_GPa": 124, "structure_r2SCAN+rVV10": {"cell_ang": [[0.0, 0.0, 3.663], [3.172, 0.0, -1.831], [0.0, 5.958, 0.0]], "atoms_ang": ["Sn 0.000 0.000 0.000", "S 2.115 1.464 0.000", "S 1.057 4.494 1.831"]}}, "path_r2SCAN+rVV10": {"columns": ["strain_percent", "stress_GPa", "energy_meV_per_atom", "volume_change_percent", "strain_along_x_percent", "strain_along_y_percent", "the_Sn–S_bond_that_stretches_most_ang", "space_between_layers_ang", "gap_eV"], "rows": ["0.0 | 0.0 | 0.0 | 0.0 | 0.0 | 0.0 | 2.572 | 3.029 | 1.73", "1.0 | 1.19 | 0.9 | 0.5 | -0.2 | -0.3 | 2.581 | 3.023 | 1.62", "2.5 | 2.78 | 5.1 | 1.1 | -0.6 | -0.8 | 2.595 | 3.008 | 1.45", "5.0 | 5.03 | 19.1 | 1.9 | -1.2 | -1.8 | 2.62 | 2.972 | 1.18", "7.5 | 6.83 | 39.7 | 2.7 | -1.8 | -2.7 | 2.645 | 2.938 | 0.95", "10.0 | 8.22 | 65.5 | 3.3 | -2.5 | -3.7 | 2.673 | 2.902 | 0.74", "12.5 | 9.35 | 95.2 | 4.3 | -3.1 | -4.4 | 2.701 | 2.881 | 0.55", "15.0 | 10.2 | 127.7 | 4.9 | -3.6 | -5.3 | 2.73 | 2.842 | 0.38", "17.5 | 11.0 | 162.3 | 5.2 | -4.1 | -6.6 | 2.759 | 2.786 | 0.24", "20.0 | 11.4 | 198.2 | 5.8 | -4.7 | -7.5 | 2.79 | 2.749 | 0.16", "22.5 | 11.8 | 235.0 | 6.4 | -5.1 | -8.5 | 2.821 | 2.709 | 0.09", "25.0 | 12.1 | 272.2 | 6.7 | -5.5 | -9.6 | 2.853 | 2.657 | 0.06", "27.5 | 12.2 | 309.4 | 7.2 | -5.9 | -10.6 | 2.885 | 2.612 | 0.05", "30.0 | 12.2 | 346.2 | 7.7 | -6.2 | -11.6 | 2.919 | 2.565 | 0.06", "32.5 | 12.2 | 382.4 | 8.1 | -6.5 | -12.7 | 2.952 | 2.516 | 0.07", "35.0 | 12.0 | 417.6 | 8.3 | -6.7 | -14.0 | 2.986 | 2.458 | 0.12"]}, "tests_of_stability_r2SCAN+rVV10": {"columns": ["strain_percent", "lowest_phonon", "stiffness_of_the_softest_long_wave_GPa"], "rows": ["15.0 | 1.25 THz at q = (0.5, 0, 0.5) | 8.0", "17.5 | 0.71i THz at Γ | –", "20.0 | 2.34i THz at Γ | –", "22.5 | 3.13i THz at Γ | –"]}, "path_rev-vdW-DF2_strain_percent_and_stress_GPa": "0.0 -0.01; 1.0 1.05; 2.5 2.46; 5.0 4.46; 7.5 6.05; 10.0 7.3; 12.5 8.28; 15.0 9.05; 17.5 9.6; 20.0 10.1; 22.5 10.4; 25.0 10.6; 27.5 10.7; 30.0 10.6; 32.5 10.5; 35.0 9.07", "path_optB88-vdW_strain_percent_and_stress_GPa": "0.0 0.0; 1.0 1.02; 2.5 2.4; 5.0 4.34; 7.5 5.85; 10.0 7.08; 12.5 8.03; 15.0 8.75; 17.5 9.29; 20.0 9.72; 22.5 10.0; 25.0 10.2; 27.5 10.3; 30.0 10.2; 32.5 10.1; 35.0 9.97", "at_the_highest_stress_r2SCAN+rVV10": {"space_group": "C2/m (12)", "stresses_xx_yy_zz_yz_xz_xy_GPa_tension_positive": [0.0, 0.01, 12.2, 0.0, 0.0, -0.02], "bonds_in_the_cell_with_their_lengths_unstrained_and_here_ang": ["4 Sn–S: 2.57 to 2.92", "2 Sn–S: 2.57 to 2.38"], "structure": {"cell_ang": [[0.0, 0.0, 4.762], [2.975, -0.034, -2.381], [-0.063, 5.264, 0.0]], "atoms_ang": ["Sn 0.000 0.000 0.000", "S 1.974 1.327 0.000", "S 0.937 3.904 2.381"]}}, "gaps_there_on_HSE06's_mesh_eV": {"HSE06": 0.66, "r2SCAN+rVV10": 0.06}, "run_times": ["r²SCAN+rVV10 relaxation of the crystal, in VASP (3 atoms): 1,104 s on 16 vCPUs (Intel Xeon).", "r²SCAN+rVV10 relaxations along the path, in VASP, 3 runs (3 atoms): 266 to 1,329 s each on 16 vCPUs (AMD EPYC, Intel Xeon).", "r²SCAN+rVV10 single point at the peak, and a trial of moments, in VASP (3 atoms): 709 s on 16 vCPUs (AMD EPYC).", "HSE06 single point at the peak, in VASP (3 atoms): 1,868 s on 32 vCPUs (AMD EPYC).", "r²SCAN+rVV10 single point at the peak, in VASP (3 atoms): 33 s on 16 vCPUs (AMD EPYC).", "r²SCAN+rVV10 phonons and stiffness of the unstrained crystal, in VASP (24 atoms): 2,078 s on 32 vCPUs (AMD EPYC).", "r²SCAN+rVV10 phonons and stiffness of the strained crystal, in VASP, 4 runs (36 atoms): 3,198 to 4,180 s each on 32 vCPUs (AMD EPYC, Intel Xeon).", "rev-vdW-DF2 relaxation of the crystal, in VASP (3 atoms): 253 s on 16 vCPUs (AMD EPYC).", "rev-vdW-DF2 relaxations along the path, in VASP, 2 runs (3 atoms): 664 to 1,288 s each on 16 vCPUs (AMD EPYC, Intel Xeon).", "optB88-vdW relaxation of the crystal, in VASP (3 atoms): 255 s on 16 vCPUs (AMD EPYC).", "optB88-vdW relaxations along the path, in VASP, 2 runs (3 atoms): 305 to 1,251 s each on 16 vCPUs (AMD EPYC, Intel Xeon)."]}